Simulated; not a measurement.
{"material": "Pm-3m RuAl(110) on Fd-3m ZnAl₂S₄(110)", "family": "metals on semiconductors and insulators", "design": {"substrate": "ZnAl2S4", "film": "RuAl", "fit": 1}, "method": "One abrupt interface between two stoichiometric slabs in vacuum, at 0 K, with the film strained to the substrate. Indices are on the axes of each space group's standard setting. Each crystal was relaxed beforehand in r²SCAN+rVV10 in VASP. The learned potential PET-MAD ranked its faces and endings, and with D3 chose the arrangement, and but for magnetic metals and some other magnets set the film's thinning and inner displacements and each slab's far face, which DFT holds as they are. r²SCAN+rVV10 in our DFT code (PAW, 480 eV, dipole correction) relaxed up to 6 Å on each side of the interface, and the same atoms of each slab alone, for up to three pairs of endings. The values are those of the pair with the highest work of separation less the cost of its two cuts, which is the potential's less what the bare slabs gain in DFT. Band edges are those of the unstrained bulk crystals in HSE06, plus any spin–orbit shift from r²SCAN in VASP, lined up by the atoms' potentials in each slab's middle, and followed to the interface along any field there.", "check_against_measurements": {"summary": "The barriers were compared with published measurements on 249 pairs, whatever face was measured and with a pair's two barriers related by its measured gap, and were 0.45 eV off for electrons and 0.53 for holes (root mean square), with the largest misses on wide gaps. Their differences between two substrates under one metal beat predicting none, though for electrons only narrowly without the gaps of over 5 eV, but those between two metals on one substrate didn't: they were 0.44 eV off against 0.38, though 70% of those measured at 0.2 eV or more had the right sign. The works were compared with those of 62 pairs, mostly from liquid drops on ceramics or glass and then raised by 28% (the median by which the solid metals' calculated surface energies exceed their liquids' measured surface tensions), and were 0.76 J/m² too high on average, most of all on nitrides, SiC and diamond, and their differences were worse than predicting none (1.04 against 0.54 J/m²). The dipole is unchecked. Where two metals' barriers were calculated to differ by 0.65 eV or more, the measured difference was typically a third of that, so a ranking of metals is the calculation's, and may not hold in real contacts. The 25 electron barriers that were calculated at 0.6 eV or less, with 1.5 eV or more for holes, were 0.5 eV too low on average. About a fifth of the library was added after this comparison: most of its magnets, ordered alloys and semimetals, every crystal of over 24 atoms, and those with Pr, Nd or a noble gas. Eleven electron barriers with those metals, seven of them Cr's, were then 0.77 eV off, or 0.43 without Cr on BN, which was 2.2 eV too low. Three more were stopped unfinished.", "properties": {"electron barrier": {"bar": "missed, with an error in a change of substrate of 0.63 eV, against a bar of 0.40 and 1.31 for predicting no change", "least_change_taken_as_resolved": "0.65 eV"}, "hole barrier": {"bar": "missed, with an error in a change of substrate of 0.80 eV, against a bar of 0.40 and 1.71 for predicting no change", "least_change_taken_as_resolved": "0.8 eV"}}, "failed": {"a barrier's change between two metals on one substrate": "an error of 0.44 eV, against a bar of 0.40 and 0.38 for predicting no change", "work of separation": "an error in a change of 1.04 J/m², against a bar of 0.45 and 0.54 for predicting no change"}}, "warnings": ["Nothing tests whether the two crystals would react, or whether this interface could be grown. Other faces, endings or oxygen contents can give very different values."], "caution": "Some of these results are doubtful; see the notes after them.", "substrate": {"formula": "ZnAl2S4", "space_group": "Fd-3m", "lattice_lengths_A": [9.982, 9.982, 9.982], "face": "(110)", "cells_in_the_ending": 1, "outer_planes_before_relaxing": "AlS₂, Zn₂Al₂S₄ at 1.9 Å", "hse06_gap_eV": 3.41, "r2scan_rvv10_gap_without_spin_orbit_coupling_eV": 2.87, "spin_orbit_coupling_included": true, "bare_ionisation_energy_eV": 6.97, "bare_electron_affinity_eV": 3.56}, "film": {"formula": "RuAl", "space_group": "Pm-3m", "lattice_lengths_A": [2.979, 2.979, 2.979], "face": "(110)", "cells_in_the_ending": 1, "outer_planes_before_relaxing": "RuAl, RuAl at 2.1 Å", "note": "The lattice lengths are the unstrained crystal's, and the bare levels the strained film's.", "bare_work_function_eV": 4.88}, "fit": "6 cells of RuAl(110) on 1 of ZnAl₂S₄(110), with [1-12] along [1-10], in 70.5 Å² and 156 atoms; the film is strained by −3.3% and −3.3% in the plane and +2.4% along its normal", "values": {"electron_barrier_eV": 0.88, "hole_barrier_eV": 2.53, "work_of_separation_J_per_m2": 1.59, "shortest_distance_across_A": 2.31, "interface_dipole_eV": 0.44}, "standard_errors": {}, "definitions": {"electron_barrier_eV": "The substrate's conduction edge less the Fermi level.", "hole_barrier_eV": "The Fermi level less the substrate's valence edge.", "work_of_separation_J_per_m2": "The energy to part the interface into two relaxed slabs, with the film still strained.", "shortest_distance_across_A": "The shortest distance between an atom of the substrate and one of the film.", "interface_dipole_eV": "How far joining raises the film's levels against the substrate's, from where a common vacuum level puts them."}, "search": ["the learned potential PET-MAD, with D3's dispersion, relaxed 32 placings, and has a work of separation of 1.64 J/m² for this one", "ZnAl₂S₄ ends, before relaxing and in one cell of its face, in AlS₂, Zn₂Al₂S₄ at 1.9 Å", "RuAl ends, before relaxing and in one cell of its face, in RuAl, RuAl at 2.1 Å"], "other_endings": [], "bonding": "shortest distance across 2.31 Å (Ru–S, the film's atom first); contacts within 1.17 times their covalent radii and 0.7 Å of both atoms' shortest: Ru–S 7.1 per nm² at 2.31–2.54 Å, Al–S 2.8 per nm² at 2.41–2.49 Å, Ru–Al 2.8 per nm² at 2.44–2.94 Å, Ru–Zn 2.8 per nm² at 2.55 Å, Al–Al 1.4 per nm² at 2.61 Å, Al–Zn 1.4 per nm² at 2.67 Å", "structure": {"cell_A": [[7.058, 0.0, 0.0], [0.0, 9.982, 0.0], [0.0, 0.0, 48.0]], "symbols": "S Al S Zn Zn Al Al S S S S S S Al Al S S Zn Zn Al Al S S S S S S Al Al S S Zn Zn Al Al S S S S S S Al Al S S Zn Zn Al Al S S S S S S Al Al S S Zn Zn Al Al S S S S S S Al Al S S Zn Zn Al Al S S S S S Al S Ru Al Ru Al Ru Al Ru Al Ru Al Ru Al Ru Al Ru Al Ru Al Ru Al Ru Al Ru Al Ru Al Ru Al Ru Al Ru Al Ru Al Ru Al Ru Al Ru Al Ru Al Ru Al Ru Al Ru Al Ru Al Ru Al Ru Al Ru Al Ru Al Ru Al Ru Al Ru Al Ru Al Ru Al Ru Al Ru Al", "substrate_atoms": 84, "positions_from_the_learned_potential_A": [[7.06, 0.9, 6.93], [7.05, 8.89, 7.72], [7.05, 6.54, 7.41], [7.06, 2.34, 8.74], [3.53, 9.71, 9.58], [5.54, 6.06, 9.22], [1.51, 6.06, 9.22], [1.7, 8.53, 9.2], [1.84, 3.85, 8.92], [5.36, 8.53, 9.2], [5.21, 3.85, 8.92], [7.06, 6.34, 10.93], [3.53, 6.12, 10.55], [3.53, 3.75, 10.54], [7.06, 8.76, 10.96], [7.06, 1.15, 10.93], [3.53, 1.41, 10.96], [3.53, 7.4, 12.54], [7.06, 4.83, 12.73], [1.75, 1.3, 12.6], [5.31, 1.3, 12.6], [5.12, 3.66, 12.55], [5.38, 8.84, 12.64], [1.93, 3.66, 12.56], [1.67, 8.83, 12.64], [3.53, 1.34, 14.23], [7.06, 1.16, 14.23], [0.0, 8.73, 14.36], [3.53, 3.74, 14.36], [3.53, 6.15, 14.49], [7.06, 6.33, 14.49], [7.06, 2.5, 16.12], [3.53, 0.0, 16.12], [5.29, 6.24, 16.12], [1.76, 6.24, 16.12], [1.63, 8.64, 16.12], [1.89, 3.84, 16.12], [5.42, 8.64, 16.12], [5.16, 3.84, 16.12], [0.0, 6.33, 17.76], [3.53, 6.15, 17.76], [3.53, 3.74, 17.89], [0.0, 8.73, 17.89], [7.06, 1.16, 18.02], [3.53, 1.34, 18.02], [3.53, 7.49, 19.65], [0.0, 4.99, 19.65], [1.76, 1.25, 19.65], [5.29, 1.25, 19.65], [5.16, 3.65, 19.65], [5.42, 8.83, 19.65], [1.89, 3.65, 19.65], [1.63, 8.83, 19.65], [3.53, 1.34, 21.29], [0.0, 1.16, 21.29], [0.0, 8.73, 21.42], [3.53, 3.74, 21.42], [3.53, 6.15, 21.55], [0.0, 6.33, 21.55], [0.1, 2.45, 23.18], [3.44, 0.02, 23.13], [5.33, 6.25, 23.19], [1.72, 6.25, 23.22], [1.6, 8.65, 23.23], [1.94, 3.83, 23.27], [5.32, 8.66, 23.08], [5.26, 3.81, 23.1], [7.05, 6.31, 24.86], [3.5, 6.17, 24.86], [3.74, 3.79, 24.81], [6.86, 8.6, 24.76], [0.11, 1.06, 25.11], [3.45, 1.31, 25.09], [3.62, 7.55, 26.77], [6.86, 7.9, 28.22], [1.83, 1.03, 26.72], [5.31, 1.29, 26.47], [5.15, 3.65, 26.57], [5.52, 8.87, 26.6], [1.46, 3.0, 27.72], [1.92, 8.89, 27.62], [4.49, 1.33, 28.58], [3.58, 3.61, 28.27], [4.55, 6.26, 28.46], [2.59, 6.66, 41.07], [2.59, 9.15, 41.04], [1.41, 8.32, 38.91], [3.76, 7.49, 38.93], [2.59, 6.66, 36.79], [2.58, 9.15, 36.77], [1.4, 8.31, 34.63], [3.76, 7.48, 34.64], [2.58, 6.67, 32.46], [2.56, 9.14, 32.48], [1.43, 8.43, 30.09], [3.72, 7.54, 30.39], [2.59, 1.66, 41.07], [2.59, 4.16, 41.04], [1.41, 3.33, 38.91], [3.76, 2.5, 38.93], [2.59, 1.67, 36.79], [2.58, 4.16, 36.77], [1.41, 3.33, 34.64], [3.77, 2.5, 34.67], [2.58, 1.67, 32.56], [2.57, 4.17, 32.47], [1.4, 3.32, 30.16], [3.75, 2.53, 30.62], [4.94, 8.32, 41.07], [4.94, 0.83, 41.04], [3.76, 0.0, 38.91], [6.11, 9.15, 38.93], [4.94, 8.32, 36.79], [4.94, 0.83, 36.77], [3.76, 9.98, 34.63], [6.11, 9.15, 34.65], [4.93, 8.31, 32.51], [4.95, 0.83, 32.49], [3.79, 0.04, 30.35], [6.12, 9.12, 30.49], [4.94, 3.33, 41.07], [4.94, 5.82, 41.04], [3.76, 4.99, 38.91], [6.11, 4.16, 38.93], [4.94, 3.33, 36.79], [4.94, 5.82, 36.77], [3.76, 5.0, 34.63], [6.13, 4.17, 34.65], [4.95, 3.34, 32.55], [4.94, 5.83, 32.47], [3.79, 4.98, 30.25], [6.13, 4.11, 30.43], [0.24, 0.0, 41.07], [0.23, 2.5, 41.04], [6.11, 1.66, 38.91], [1.41, 0.83, 38.93], [0.23, 0.0, 36.79], [0.23, 2.5, 36.77], [6.12, 1.67, 34.64], [1.4, 0.83, 34.67], [0.23, 0.01, 32.52], [0.25, 2.52, 32.47], [6.11, 1.62, 30.3], [1.41, 0.87, 30.47], [0.24, 4.99, 41.07], [0.23, 7.49, 41.04], [6.11, 6.66, 38.91], [1.41, 5.82, 38.93], [0.23, 4.99, 36.79], [0.23, 7.49, 36.77], [6.12, 6.66, 34.62], [1.41, 5.83, 34.63], [0.24, 5.01, 32.47], [0.24, 7.5, 32.43], [6.09, 6.62, 30.19], [1.41, 5.86, 30.34]], "relaxed_positions_A": [[7.06, 0.9, 6.93], [7.05, 8.89, 7.72], [7.05, 6.54, 7.41], [7.06, 2.34, 8.74], [3.53, 9.71, 9.58], [5.54, 6.06, 9.22], [1.51, 6.06, 9.22], [1.7, 8.53, 9.2], [1.84, 3.85, 8.92], [5.36, 8.53, 9.2], [5.21, 3.85, 8.92], [7.06, 6.34, 10.93], [3.53, 6.12, 10.55], [3.53, 3.75, 10.54], [7.06, 8.76, 10.96], [7.06, 1.15, 10.93], [3.53, 1.41, 10.96], [3.53, 7.4, 12.54], [7.06, 4.83, 12.73], [1.75, 1.3, 12.6], [5.31, 1.3, 12.6], [5.12, 3.66, 12.55], [5.38, 8.84, 12.64], [1.93, 3.66, 12.56], [1.67, 8.83, 12.64], [3.53, 1.34, 14.23], [7.06, 1.16, 14.23], [0.0, 8.73, 14.36], [3.53, 3.74, 14.36], [3.53, 6.15, 14.49], [7.06, 6.33, 14.49], [7.06, 2.5, 16.12], [3.53, 0.0, 16.12], [5.29, 6.24, 16.12], [1.76, 6.24, 16.12], [1.63, 8.64, 16.12], [1.89, 3.84, 16.12], [5.42, 8.64, 16.12], [5.16, 3.84, 16.12], [0.0, 6.33, 17.76], [3.53, 6.15, 17.76], [3.53, 3.74, 17.89], [0.0, 8.73, 17.89], [7.06, 1.16, 18.02], [3.53, 1.34, 18.02], [3.53, 7.49, 19.65], [0.0, 4.99, 19.65], [1.76, 1.25, 19.65], [5.29, 1.25, 19.65], [5.16, 3.65, 19.65], [5.42, 8.83, 19.65], [1.89, 3.65, 19.65], [1.63, 8.83, 19.65], [3.53, 1.34, 21.29], [0.0, 1.16, 21.29], [0.0, 8.73, 21.42], [3.53, 3.74, 21.42], [3.53, 6.15, 21.55], [0.0, 6.33, 21.55], [0.09, 2.5, 23.16], [3.53, -0.05, 23.12], [5.35, 6.28, 23.23], [1.73, 6.25, 23.23], [1.64, 8.65, 23.17], [1.96, 3.84, 23.25], [5.43, 8.67, 23.17], [5.26, 3.84, 23.09], [7.08, 6.28, 24.86], [3.52, 6.15, 24.85], [3.77, 3.79, 24.81], [7.09, 8.6, 24.94], [0.01, 1.13, 25.04], [3.47, 1.36, 25.01], [3.68, 7.55, 26.77], [7.07, 8.03, 28.33], [1.76, 1.11, 26.53], [5.25, 1.26, 26.5], [5.13, 3.63, 26.62], [5.54, 8.89, 26.66], [1.43, 2.98, 27.71], [1.72, 8.81, 26.77], [4.39, 1.26, 28.63], [3.55, 3.55, 28.31], [4.47, 6.25, 28.51], [2.54, 6.63, 41.17], [2.54, 9.12, 41.15], [1.36, 8.29, 39.02], [3.72, 7.46, 39.04], [2.54, 6.63, 36.89], [2.54, 9.12, 36.88], [1.35, 8.28, 34.73], [3.71, 7.46, 34.74], [2.55, 6.62, 32.56], [2.53, 9.12, 32.64], [1.39, 8.36, 30.45], [3.7, 7.47, 30.43], [2.54, 1.64, 41.17], [2.54, 4.13, 41.15], [1.36, 3.3, 39.02], [3.72, 2.47, 39.04], [2.54, 1.64, 36.89], [2.54, 4.13, 36.88], [1.36, 3.3, 34.7], [3.71, 2.48, 34.75], [2.51, 1.63, 32.63], [2.53, 4.14, 32.52], [1.35, 3.28, 30.23], [3.69, 2.48, 30.68], [4.9, 8.29, 41.17], [4.9, 0.8, 41.15], [3.72, -0.03, 39.02], [6.07, 9.12, 39.04], [4.89, 8.29, 36.89], [4.89, 0.8, 36.88], [3.72, 9.97, 34.72], [6.06, 9.12, 34.74], [4.88, 8.28, 32.58], [4.88, 0.8, 32.53], [3.65, -0.05, 30.38], [6.05, 9.1, 30.55], [4.9, 3.3, 41.17], [4.9, 5.8, 41.15], [3.72, 4.96, 39.02], [6.07, 4.13, 39.04], [4.89, 3.3, 36.89], [4.89, 5.8, 36.88], [3.72, 4.97, 34.7], [6.08, 4.14, 34.74], [4.9, 3.31, 32.62], [4.91, 5.79, 32.51], [3.78, 4.93, 30.31], [6.09, 4.08, 30.47], [0.19, -0.03, 41.17], [0.19, 2.47, 41.15], [6.07, 1.64, 39.02], [1.36, 0.8, 39.04], [0.19, -0.03, 36.89], [0.19, 2.47, 36.88], [6.07, 1.64, 34.7], [1.36, 0.8, 34.77], [0.17, -0.01, 32.61], [0.19, 2.49, 32.52], [6.03, 1.59, 30.34], [1.32, 0.84, 30.5], [0.19, 4.96, 41.17], [0.19, 7.46, 41.15], [6.07, 6.63, 39.02], [1.36, 5.79, 39.04], [0.19, 4.96, 36.89], [0.19, 7.46, 36.88], [6.07, 6.62, 34.7], [1.36, 5.79, 34.72], [0.2, 4.97, 32.53], [0.19, 7.46, 32.54], [6.08, 6.61, 30.21], [1.39, 5.81, 30.41]], "largest_force_eV_per_A": 0.029}, "notes_on_the_results": {"known_limit": "An outer plane is only partly filled on ZnAl₂S₄(110) (which keeps AlS₂ of a plane of Al₂S₄). Such a face's bare levels may be far from a real surface's, and so may the line-up where the crystals hardly bond. The crystals have begun to react or mix, which the values include, where atoms have lost at least half of their shortest bonds to their own crystal and are bonded to the other: 1 S of ZnAl₂S₄ (from Al to Ru). Against measurements of liquid metals on crystals with a gap, this method's works of separation did worse than predicting no change. They are those of ideal, clean faces, and can be many times the measured ones, above all on diamond, SiC and nitrides. Our DFT code often warns that a k-mesh, which is shifted off Γ, lacks the crystal's symmetry. For 107 bulk crystals with that warning, the HSE06 gaps were within 0.1 eV of VASP's. Its effect on the slabs is untested.", "warnings": ["The joined cell has rearranged, moving an atom of Zn in ZnAl₂S₄ by 3.4 Å, and another search could end elsewhere.", "Alone, the slab of ZnAl₂S₄ has rearranged, moving an atom of Zn by 1.4 Å. Its bare levels are that slab's, and the work is measured against it."]}, "run_times": ["structure search with the learned potential PET-MAD and D3 (156 atoms): 284 s on 16 vCPUs (Intel Xeon).", "r²SCAN+rVV10 potentials and edges of a bulk crystal in our DFT code (14 atoms): 11 s on 16 vCPUs (Intel Xeon).", "HSE06 band edges of a bulk crystal in our DFT code (14 atoms): 12 s on 16 vCPUs (AMD EPYC).", "r²SCAN+rVV10 relaxation of a slab in our DFT code, 3 runs (72 to 156 atoms): 36 to 799 s each on 16 vCPUs (AMD EPYC, Intel Xeon).", "r²SCAN+rVV10 single point of a slab in our DFT code (156 atoms): 250 s on 60 vCPUs (AMD EPYC).", "r²SCAN+rVV10 single point of a slab in our DFT code, 2 runs (72 to 84 atoms): 105 to 115 s each on 16 vCPUs (AMD EPYC, Intel Xeon)."]}